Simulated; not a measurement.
{"formula": "Mg3Mn2Ga", "space_group": "Fd-3m", "property": "orbital make-up of the electronic states", "method": {"name": "r²SCAN, with Löwdin's projections of the states", "program": "our DFT code", "known_error": "In our tests on 61 crystals, our DFT code and VASP agreed within 0.05 eV on a centre and 1 point on a share nine times in ten, but another choice of orbitals often changes a share by 10 to 60% of itself, and typically moves a centre by 0.1 eV, or by 0.3 for an early metal's d and 0.7 for a metal's p."}, "notes": ["Our DFT code projects the states on free atoms' orbitals, made orthogonal by Löwdin's method, and our own script averages over energy, so counts and shares are approximate.", "A shell's centre is the mean energy of the middle 80% of its filled states, over all its element's atoms, and its marks are the means around their 10% and 90% points. Its count includes its share of the bonds, so a formally empty shell has one too.", "Energies are from the Fermi level, and states are counted down to −12 eV, or −17 for Ga 4s and Ga 4p. A shell may have gaps between its marks, so its centre is a mean and needn't be a level. Weight in a distant band can pull a mark far out, and the centre too.", "Densities of states are of both spins, and are converged to about 5%, except beside narrow peaks and in dips. Those at the Fermi level are averaged over about 0.1 eV, so beside a steep edge they take in its tail.", "The remaining notes are on the crystal's structure and ground state.", "r²SCAN can give a metal moments that are too large, or that the real one lacks, and can choose the wrong order.", "r²SCAN's large moments on Mn made several metals' volumes over 5% too large in our tests."], "caution": "Some of these results are doubtful; see the notes after them.", "structure": {"origin_choice": 2, "cell": {"a": 12.109}, "sites": [["Mg", "48f", 0.4331, 0.125, 0.125], ["Mn", "32e", 0.2054, 0.2054, 0.2054], ["Ga", "16c", 0, 0, 0]], "relaxed_in": "r²SCAN", "starting_structure": "a guess, made by putting other elements into another crystal's structure, and relaxing or resizing it with learned potentials"}, "values": {"filled_shells": {"Mn 3d": {"electrons_per_atom": 5.7, "centre_eV": -3.04, "lower_mark_eV": -4.3, "upper_mark_eV": -1.2}, "Ga 4s": {"electrons_per_atom": 1.5, "centre_eV": -6.97, "lower_mark_eV": -8.8, "upper_mark_eV": -2.4}, "Ga 4p": {"electrons_per_atom": 3.3, "centre_eV": -3.11, "lower_mark_eV": -5.4, "upper_mark_eV": -0.8}}, "states_at_the_fermi_level_per_eV_per_atom": 0.38, "mean_states_per_eV_per_atom_in_ranges_from_the_fermi_level": {"−1.5 to 0 eV": 0.46, "−0.3 to 0 eV": 0.36, "0 to 0.3 eV": 0.43, "0 to 1.5 eV": 0.58}, "shares_at_the_fermi_level_percent": {"Mn 3d": 44, "Ga 4p": 13, "Ga 4s": 1, "the rest": 42}, "states_at_the_fermi_level_per_eV_per_atom_of_its_element": {"Mn 3d": 0.5, "Ga 4s": 0.031, "Ga 4p": 0.3}}, "ground_state": {"method": "r²SCAN", "program": "our DFT code", "energy_above_hull_meV_per_atom": 0, "magnetic_order": "antiferromagnetic"}, "notes_on_the_results": {"notes": ["Within 1.5 eV of the Fermi level the density of states, per eV and atom and averaged over about 0.1 eV, is highest (0.78) at +1.35 eV. Within 1.5 eV of the Fermi level it is lowest (0.36) at −0.15 eV.", "The rest of the states lies in shells that aren't named, such as most elements' outer s, or in no orbital, as between the atoms. At the Fermi level it is so large that the named shells are a poor description. Most metals' empty p shells aren't projected on, so their neighbours' counts and shares take in part of that weight.", "The remaining notes are on the crystal's structure and ground state.", "In its magnetic order, a distortion strains the crystal by up to 0.5% and shifts atoms by up to 0.03 Å, which is averaged out in the structure that is given."]}, "run_times": {"this_property": ["Our DFT code, r²SCAN single point with density of states (48 atoms, 5×5×5 k-mesh, 9×9×9 k-mesh for the density of states, spin-polarised): 9.7 min on 16 vCPUs (Intel Xeon)."]}}